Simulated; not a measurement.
{"property": "nucleation of a metal on a surface: a small cluster, flat against heaped", "metal": "Al", "atoms": 6, "substrate": "Ag(111)", "series": ["Al clusters on Ag(111), by the number of atoms", "Clusters of 6 atoms on Ag(111), by the metal", "Clusters of 6 Al atoms, by the substrate"], "slab": "The slab was cut from the bulk crystal, and its lowest 32 atoms are held. Its cell has 64 atoms.", "method": "Plane-wave PAW DFT, with a dipole correction, a 3×3 k-mesh and 0.15 eV of Gaussian smearing, from which the energies are extrapolated to none. r²SCAN+rVV10 (cutoff 450 eV) chose the structures. RPBE (420 eV) and PBEsol (420 eV) relaxed those again wherever they give a value, with no wider search. Each of these has its own lattice constant. In the DFT code each final energy had a search for lower electronic states with collinear spins, which doesn't try every magnetic order. There is no spin–orbit, zero-point or thermal term, and no vibrations were calculated. The free atom is in each method's lowest state, which needn't be the real atom's.", "search": "The learned potentials PET-MAD-S v1.6.0 and PET-OMat-S v1.0.0 (with D3) relaxed 240 random, grown and altered starts, and any that split or came within 4.3 Å of its periodic image was dropped. r²SCAN+rVV10 at 450 eV on a 2×2 k-mesh shifted off Γ began to relax 20 of their low structures, and went on with 6, of which 4 had the full settings. A potential also chose some of the relaxations' steps, but every structure here ends on DFT's own forces (at most 0.06 eV/Å, or 0.08 in the other relaxed methods).", "definitions": "A cluster is heaped if an atom sits on top of others, or stands over 1.2 Å above one and clearly further from the slab, so an upright one counts. Any other is called flat, and can be tilted, puckered or even three-dimensional. Either may be a saddle. One under which a bond of the slab has parted counts apart, as reacted. Reactions, alloying and defects weren't searched for. But for their difference, the energies are of the lower of flat and heaped, and a positive binding is a gain.", "known_errors": "This method missed our own marks against measurements. In r²SCAN+rVV10, dimers' binding on metals had a median error of 47% (0.09 eV; always guessing the measured median gives 34%), too strong in 6 of 14, with the right sign in 10 of 11 changes over 0.1 eV. Lone atoms' binding, nearly all on metals, had a median error of 26% (0.53 eV; always guessing the measured median gives 15%), too strong in 21 of 26, with the right sign in 48 of 62 changes over 0.1 eV. Whether the flat cluster of six is the lower gave the observed wetting in 50 of 59 pairs, and wrongly said 'wets' in 9 and 'does not wet' in 0, while guessing that metals alone are wetted gets 50. No nitride, silica or passivated face was among these. A search of twice the effort from another seed, on 25 random pairs of this sort, ended over 0.1 eV lower for 8 of 129 structures and as much higher for 1 (by at most 1.2 eV, or 11% of that one's binding against free atoms). It found 6 forms that the first hadn't, and missed 3. With a denser mesh (and a metal one layer thicker) or a wider sheet, the binding per atom of 12 clusters of four against free atoms moved by at most 0.09 eV (2%). Heaped less flat moved by at most 0.11 eV (10% of its mean size), but for one case whose new search missed the lowest heap, by 2.0 eV.", "energies_eV": {"heaped less flat, for the whole cluster (positive if flat is lower)": {"r²SCAN+rVV10": 0.62, "RPBE": 0.48, "PBEsol": 0.6}, "binding per atom, against lone adatoms": {"r²SCAN+rVV10": 0.8, "RPBE": 0.76, "PBEsol": 0.67}, "binding of the last atom, against a lone adatom": {"r²SCAN+rVV10": 1.17, "RPBE": 1.09, "PBEsol": 0.99}, "energy per atom over the bulk metal": {"r²SCAN+rVV10": 0.29, "RPBE": 0.37, "PBEsol": 0.25}, "binding per atom, against free atoms": {"r²SCAN+rVV10": 3.44, "RPBE": 2.79, "PBEsol": 3.56}, "binding against two clusters, of 4 and 2 atoms": {"r²SCAN+rVV10": 1.66, "RPBE": 1.5, "PBEsol": 1.49}, "binding against two clusters, of 3 and 3 atoms": {"r²SCAN+rVV10": 1.8, "RPBE": 1.67, "PBEsol": 1.58}}, "agreement_on_the_sign": {"heaped less flat, for the whole cluster (positive if flat is lower)": "all 3 methods agree", "binding per atom, against lone adatoms": "all 3 methods agree"}, "structures_in_r²SCAN+rVV10": {"surface_cell_ang": [[11.53, 0.0], [5.77, 9.99]], "flat": {"shape": "planar", "raised_atoms": 0, "distances_between_neighbours_ang": [2.68, 2.68, 2.68, 2.68, 2.68, 2.68, 2.8, 2.8, 2.8], "each_atom's_nearest_in_the_slab_ang": ["Ag 2.72, Ag 2.73, Ag 2.74", "Ag 2.72, Ag 2.73, Ag 2.74", "Ag 2.72, Ag 2.72, Ag 2.74", "Ag 2.61, Ag 2.61, Ag 2.67", "Ag 2.61, Ag 2.61, Ag 2.67", "Ag 2.61, Ag 2.61, Ag 2.67"], "heights_over_the_clean_slab's_highest_atom_but_H_ang": [2.09, 2.09, 2.09, 2.02, 2.02, 2.02], "largest_move_of_a_slab_atom_but_H_ang": 0.14, "bader_charge_e": 2.9, "atoms'_Hirshfeld_moments_muB": [0.0, 0.0, 0.0, 0.0, 0.0, 0.0], "moment_of_the_cell_muB": 0.0, "work_function_eV": 4.3, "binding_within_the_cluster_lifted_off_and_frozen_eV": 11.0, "binding_of_that_frozen_cluster_to_the_slab_eV": 9.66, "distance_to_its_periodic_image_ang": 6.2, "atoms_from_its_middle_ang": ["Al 0.00 -1.62 0.04", "Al -1.40 0.81 0.04", "Al 1.40 0.81 0.03", "Al 0.00 3.09 -0.04", "Al -2.68 -1.55 -0.04", "Al 2.68 -1.55 -0.04"], "nearest_slab_atoms_ang": ["Ag -2.95 0.06 -2.08", "Ag -1.42 -2.58 -2.08", "Ag 2.95 0.06 -2.08", "Ag 1.42 -2.58 -2.08", "Ag -1.53 2.52 -2.08", "Ag 1.52 2.52 -2.08", "Ag 0.00 4.99 -1.92", "Ag 4.32 -2.49 -1.92", "Ag -4.32 -2.49 -1.92", "Ag 0.00 0.00 -2.18"]}, "heaped": {"shape": "three-dimensional", "raised_atoms": 1, "distances_between_neighbours_ang": [2.6, 2.6, 2.6, 2.67, 2.67, 2.75, 2.75, 2.83, 2.83, 2.86], "each_atom's_nearest_in_the_slab_ang": ["Ag 2.59, Ag 2.59, Ag 2.86", "Ag 2.59, Ag 2.59, Ag 2.86", "Ag 2.60, Ag 2.60, Ag 2.66", "Ag 3.04", "Ag 2.51, Ag 2.72, Ag 2.78", "Ag 2.51, Ag 2.73, Ag 2.78"], "heights_over_the_clean_slab's_highest_atom_but_H_ang": [2.0, 2.0, 1.89, 3.11, 2.05, 2.05], "largest_move_of_a_slab_atom_but_H_ang": 0.28, "bader_charge_e": 2.83, "atoms'_Hirshfeld_moments_muB": [0.0, 0.0, 0.0, 0.0, 0.0, 0.0], "moment_of_the_cell_muB": 0.0, "work_function_eV": 4.19, "binding_within_the_cluster_lifted_off_and_frozen_eV": 11.3, "binding_of_that_frozen_cluster_to_the_slab_eV": 8.74, "distance_to_its_periodic_image_ang": 6.9, "atoms_from_its_middle_ang": ["Al -0.55 2.38 -0.19", "Al 1.79 -1.66 -0.19", "Al 2.00 1.16 -0.29", "Al 0.02 0.01 0.92", "Al -0.91 -2.18 -0.13", "Al -2.35 0.30 -0.13"], "nearest_slab_atoms_ang": ["Ag -2.17 -2.89 -2.18", "Ag -3.59 -0.43 -2.18", "Ag 2.39 -0.38 -2.35", "Ag 0.87 2.27 -2.35", "Ag -2.20 2.11 -2.16", "Ag 0.72 -2.96 -2.16", "Ag 3.70 2.14 -2.08", "Ag -0.43 -0.25 -2.07", "Ag 3.60 -2.90 -2.01", "Ag -0.71 4.58 -2.01"]}}, "lone_adatom": {"binding_against_the_free_atom_eV": {"r²SCAN+rVV10": 2.64, "RPBE": 2.03, "PBEsol": 2.9}, "in_r²SCAN+rVV10": {"each_atom's_nearest_in_the_slab_ang": ["Ag 2.58, Ag 2.58, Ag 2.58"], "heights_over_the_clean_slab's_highest_atom_but_H_ang": [1.92], "largest_move_of_a_slab_atom_but_H_ang": 0.06, "bader_charge_e": 0.78, "atoms'_Hirshfeld_moments_muB": [0.0], "moment_of_the_cell_muB": 0.0, "work_function_eV": 4.35}}, "free_atom's_unpaired_electrons": {"r²SCAN+rVV10": 1.0, "RPBE": 1.0, "PBEsol": 1.0}, "bulk_metal_cohesive_energy_eV": {"r²SCAN+rVV10": 3.74, "RPBE": 3.16, "PBEsol": 3.81}, "clean_slab_in_r²SCAN+rVV10": {"work_function_eV": 4.53}, "other_runs": "Those of the lone adatom, the clean slab and the other references are in this pair's record of two atoms, and each smaller cluster's in its own.", "run_times": ["search for a cluster's structures on the learned potential PET-MAD-S v1.6.0 (70 atoms): 446 s on 8 vCPUs (Intel Xeon).", "search for a cluster's structures on the learned potential PET-OMat-S v1.0.0 (70 atoms): 242 s on 8 vCPUs (AMD EPYC).", "r²SCAN+rVV10 points of a first look at a cluster (first steps chosen on PET-MAD-S v1.6.0, corrected to them), in the DFT code, 11 runs (70 atoms): 141 to 254 s each on 8 vCPUs (AMD EPYC 9755).", "r²SCAN+rVV10 points of a first look at a cluster (first steps chosen on PET-OMat-S v1.0.0, corrected to them), in the DFT code, 9 runs (70 atoms): 129 to 228 s each on 8 vCPUs (AMD EPYC 9755, Intel Xeon).", "r²SCAN+rVV10 points that relax a cluster (first steps chosen on PET-MAD-S v1.6.0, corrected to them), in the DFT code, 2 runs (70 atoms): 215 to 244 s each on 8 vCPUs (AMD EPYC 9755).", "r²SCAN+rVV10 points that relax a cluster, with the search for lower states (first steps chosen on PET-MAD-S v1.6.0, corrected to them), in the DFT code, 3 runs (70 atoms): 584 to 1,355 s each on 16 vCPUs (Intel Xeon, Intel Xeon 6975P-C).", "r²SCAN+rVV10 points that relax a cluster, with the search for lower states (first steps chosen on PET-OMat-S v1.0.0, corrected to them), in the DFT code (70 atoms): 509 s on 16 vCPUs (Intel Xeon).", "RPBE points that relax a cluster, with the search for lower states (first steps chosen on PET-MAD-S v1.6.0, corrected to them), in the DFT code (70 atoms): 467 s on 16 vCPUs (Intel Xeon).", "PBEsol points that relax a cluster, with the search for lower states (first steps chosen on PET-MAD-S v1.6.0, corrected to them), in the DFT code (70 atoms): 191 s on 16 vCPUs (AMD EPYC).", "r²SCAN+rVV10 single points of a cluster lifted off its slab, with the search for lower states, in the DFT code, 2 runs (6 atoms): 194 to 275 s each on 8 vCPUs (AMD EPYC 9755).", "RPBE points that relax a cluster, with the search for lower states (first steps chosen on PET-OMat-S v1.0.0, corrected to them), in the DFT code (70 atoms): 477 s on 16 vCPUs (Intel Xeon).", "PBEsol points that relax a cluster, with the search for lower states (first steps chosen on PET-OMat-S v1.0.0, corrected to them), in the DFT code (70 atoms): 212 s on 16 vCPUs (AMD EPYC)."]}